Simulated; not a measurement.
{"formula": "RhVSe4", "space_group": "Pmn2_1", "property": "orbital make-up of the electronic states", "method": {"name": "r²SCAN+rVV10, with Löwdin's projections of the states", "program": "our DFT code", "known_error": "In our tests on 61 crystals, our DFT code and VASP agreed within 0.05 eV on a centre and 1 point on a share nine times in ten, but another choice of orbitals often changes a share by 10 to 60% of itself, and typically moves a centre by 0.1 eV, or by 0.3 for an early metal's d and 0.7 for a metal's p."}, "notes": ["Our DFT code projects the states on free atoms' orbitals, made orthogonal by Löwdin's method, and our own script averages over energy, so counts and shares are approximate.", "A shell's centre is the mean energy of the middle 80% of its filled states, over all its element's atoms, and its marks are the means around their 10% and 90% points. Its count includes its share of the bonds, so a formally empty shell has one too.", "Energies are from the Fermi level, and states are counted down to −12 eV, or −17 for V 3d and Se 4p. A shell may have gaps between its marks, so its centre is a mean and needn't be a level. Weight in a distant band can pull a mark far out, and the centre too.", "Densities of states are of both spins, and are converged to about 5%, except beside narrow peaks and in dips. Those at the Fermi level are averaged over about 0.1 eV, so beside a steep edge they take in its tail.", "The rest of the states lies in shells that aren't named, such as most elements' outer s, or in no orbital, as between the atoms. Most metals' empty p shells aren't projected on, so their neighbours' counts and shares take in part of that weight.", "These states are calculated without spin–orbit coupling, which would split Se 4p.", "The remaining notes are on the crystal's structure and ground state.", "Without a U, r²SCAN+rVV10 can turn an insulating sulfide or selenide with moments into a metal, as r²SCAN did GaV₄S₈ in our tests, though most such metals had no gap in HSE06 either."], "caution": "The crystal's structure or ground state is in some doubt; see the notes after the results.", "values": {"filled_shells": {"Rh 4d": {"electrons_per_atom": 7.9, "centre_eV": -3.28, "lower_mark_eV": -5.4, "upper_mark_eV": -1.3}, "V 3d": {"electrons_per_atom": 3.8, "centre_eV": -2.52, "lower_mark_eV": -6.0, "upper_mark_eV": -0.6}, "Se 4p": {"electrons_per_atom": 4.3, "centre_eV": -3.4, "lower_mark_eV": -5.7, "upper_mark_eV": -1.1}}, "states_at_the_fermi_level_per_eV_per_atom": 0.23, "mean_states_per_eV_per_atom_in_ranges_from_the_fermi_level": {"−1.5 to 0 eV": 0.58, "−0.3 to 0 eV": 0.26, "0 to 0.3 eV": 0.27, "0 to 1.5 eV": 0.71}, "shares_at_the_fermi_level_percent": {"Se 4p": 49, "V 3d": 45, "Rh 4d": 4, "the rest": 3}, "states_at_the_fermi_level_per_eV_per_atom_of_its_element": {"Rh 4d": 0.055, "V 3d": 0.62, "Se 4p": 0.17}}, "structure": {"cell": {"a": 3.473, "b": 11.702, "c": 12.015}, "sites": [["Rh", "2a", 0, 0.0342, 0], ["Rh", "2a", 0, 0.2485, 0.4997], ["V", "2a", 0, 0.5479, 0.007], ["V", "2a", 0, 0.7616, 0.4956], ["Se", "2a", 0, 0.0656, 0.392], ["Se", "2a", 0, 0.1879, 0.8591], ["Se", "2a", 0, 0.3501, 0.1044], ["Se", "2a", 0, 0.4005, 0.6435], ["Se", "2a", 0, 0.5639, 0.4002], ["Se", "2a", 0, 0.6818, 0.8642], ["Se", "2a", 0, 0.8517, 0.1071], ["Se", "2a", 0, 0.8984, 0.6358]], "relaxed_in": "r²SCAN+rVV10", "starting_structure": "a guess, made by putting other elements into a known structure and scaling its cell"}, "ground_state": {"method": "r²SCAN+rVV10", "program": "our DFT code", "energy_above_hull_meV_per_atom": 25, "magnetic_order": "antiferromagnetic", "kind_of_order_is_decided_in_this_method": false}, "notes_on_the_results": {"notes": ["Within 1.5 eV of the Fermi level the density of states, per eV and atom and averaged over about 0.1 eV, is highest (1.31) at +1.20 eV. Within 1.5 eV of the Fermi level it is lowest (0.23) at −0.05 eV.", "The remaining notes are on the crystal's structure and ground state.", "The magnetic order is undecided, since the lowest states are too close to rank with confidence. DFT often gives a metal weak moments that the real one lacks, so this one's may not be real."]}, "run_times": {"this_property": ["Our DFT code, r²SCAN+rVV10 single point with density of states (24 atoms, 90 k-points, 684-point k-mesh for the density of states, spin-polarised): 28 min on 16 vCPUs (Intel Xeon)."]}}